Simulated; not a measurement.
{"formula": "La3GdHf4O14", "space_group": "R-3m", "property": "band gap", "method": {"name": "HSE06, without phonons or spin–orbit coupling, but for the values that name the coupling", "program": "dft", "known_error": "In our tests on crystals other than halides to which it gave 4 to 6 eV, HSE06 missed 14 measured band gaps by 0.4 eV on average, nearly always too narrow, and 28 edges of absorption by as much, either way."}, "notes": ["That is with the moments along c, and is only an estimate, since a magnet's band edges may be other states in the two methods.", "The remaining notes are on the crystal's structure and ground state.", "r²SCAN can choose the wrong magnetic order, or give one to a crystal that really has none."], "caution": "The crystal's structure or ground state is in some doubt; see the notes after the results.", "structure": {"cell": {"a": 7.577, "c": 18.561}, "sites": [["La", "9d", 0.5, 0, 0.5], ["Gd", "3a", 0, 0, 0], ["Hf", "3b", 0, 0, 0.5], ["Hf", "9e", 0.5, 0, 0], ["O", "6c", 0, 0, 0.1206], ["O", "18h", 0.1374, 0.8626, 0.4437], ["O", "18h", 0.1385, 0.8615, 0.6929]], "relaxed_in": "r²SCAN", "starting_structure": "a guess, made by putting other elements into another crystal's structure, and relaxing or resizing it with learned potentials"}, "values": {"band_gap_eV": 5.69, "gap_type": "direct", "valence_top_at": "Γ", "conduction_bottom_at": "Γ", "least_direct_gap_eV": 5.69, "band_gap_with_spin_orbit_eV": 5.54}, "ground_state": {"method": "r²SCAN", "program": "dft", "energy_above_hull_meV_per_atom": 1, "band_gap_eV": 4.26, "band_gap_with_spin_orbit_eV": 4.11, "magnetic_order": "ferromagnetic", "kind_of_order_is_decided_in_this_method": false}, "notes_on_the_results": {"notes": ["Both edges belong to the majority spin.", "The gap with spin–orbit coupling is HSE06's, less the 0.15 eV that the coupling takes from the gap in r²SCAN on this structure.", "The remaining notes are on the crystal's structure and ground state.", "The magnetic order is undecided, since the lowest states are too close to rank with confidence. The spins lie 7.6 Å or more apart and hardly couple, so they would be paramagnetic at all but the lowest temperatures."]}, "run_times": {"this_property": ["HSE06 single point with band energies (22 atoms, 16 k-points, bands at 2 k-points, spin-polarised): 52 s on 16 vCPUs (Intel Xeon)."]}}